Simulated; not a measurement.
{"formula": "Y3Mg3PdSi2", "space_group": "P-62m", "property": "plasma frequency and Fermi velocity", "method": {"name": "r²SCAN", "program": "The DFT code and BoltzTraP2 26.3.1", "known_error": "In our tests on 28 metals, its plasma frequencies missed the measured ones by 13% in the median and were mostly too high, most of all in the magnets Fe and FeSn, at 1.7 and 2.6 times the measured."}, "notes": ["BoltzTraP2 interpolated the bands from 108 irreducible k-points. The sums over the Fermi surface are at 300 K, without spin–orbit coupling. The plasma frequency is Drude's, unscreened. All electrons are taken to have one mean free path λ, which isn't calculated. Correlations that make electrons heavier are left out."], "structure": {"cell": {"a": 7.252, "c": 4.245}, "sites": [["Y", "3f", 0.4181, 0, 0], ["Mg", "3g", 0.7577, 0, 0.5], ["Pd", "1a", 0, 0, 0], ["Si", "2d", "1/3", "2/3", 0.5]], "relaxed_in": "r²SCAN", "starting_structure": "a guess, made by putting other elements into another crystal's structure, and relaxing or resizing it with learned potentials"}, "values": {"plasma_frequency_eV": 2.44, "rms_fermi_velocity_1e5_m_per_s": 3.9, "resistivity_times_mean_free_path_1e-16_ohm_m2": 36.7, "lowest_plasma_frequency_eV": 1.7, "highest_plasma_frequency_eV": 3.49, "resistivity_times_mean_free_path_along_best_axis_1e-16_ohm_m2": 20.7, "resistivity_times_mean_free_path_along_worst_axis_1e-16_ohm_m2": 60.0}, "ground_state": {"method": "r²SCAN", "program": "dft", "energy_above_hull_meV_per_atom": 0, "magnetic_order": "none"}, "notes_on_the_results": {"notes": ["The plasma frequency is 1.70 eV in the ab plane and 3.49 along c, with a root mean square of 2.44. On their own k-mesh, these sums have 0.32 states per eV and atom at the Fermi level.", "The resistivity times λ is 60.0 × 10⁻¹⁶ Ω m² in the ab plane and 20.7 along c, with a harmonic mean of 36.7."]}, "run_times": {"this_property": ["r²SCAN single point with band energies (9 atoms, 324 k-points, bands at 48 k-points): 25 s on 4 vCPUs (AMD EPYC).", "r²SCAN single point with band energies, 2 runs (9 atoms, 324 k-points): 11 s (bands at 108 k-points) and 17 s (bands at 320 k-points) on 16 vCPUs (AMD EPYC).", "BoltzTraP2, band interpolation and Boltzmann transport, 2 runs (9 atoms): 2 s (5 bands, 48 irreducible k-points) and 3 s (6 bands, 108 irreducible k-points) on 4 vCPUs (AMD EPYC).", "Together these used 9.5 vCPU-minutes."]}}